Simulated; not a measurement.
{"material": "P6₃/mmc InSe(0001) on F-43m BeSe(110)", "family": "junctions of semiconductors and insulators", "design": {"substrate": "BeSe", "film": "InSe", "fit": 1}, "method": "One abrupt interface between two stoichiometric slabs in vacuum, at 0 K, with the film strained to the substrate. Indices are on the axes of each space group's standard setting. Each crystal was relaxed beforehand in r²SCAN+rVV10 in VASP. The learned potential PET-MAD ranked its faces and endings, and with D3 chose the arrangement, and but for magnetic metals and some other magnets set the film's thinning and inner displacements and each slab's far face, which DFT holds as they are. r²SCAN+rVV10 in our DFT code (PAW, 480 eV, dipole correction) relaxed up to 6 Å on each side of the interface, and the same atoms of each slab alone, for up to three pairs of endings. The values are those of the pair with the highest work of separation less the cost of its two cuts, which is the potential's less what the bare slabs gain in DFT. Band edges are those of the unstrained bulk crystals in HSE06, plus any spin–orbit shift from r²SCAN in VASP, lined up by the atoms' potentials in each slab's middle, and followed to the interface along any field there.", "check_against_measurements": {"summary": "The valence offsets were compared with published measurements on 103 pairs, whatever face was measured, and the conduction offsets on 40, many of them derived from measured gaps. They were 0.91 and 0.93 eV off (root mean square). Half of the valence offsets were within 0.38 eV, but 19 missed by over 1 eV, and the worst by 3.9 eV. Sorted afterwards, those with a face that is said to be made neutral by a partly filled plane, or with a warning of a field, did no better than predicting no change, and those with a gap of over 6 eV were about 1.2 eV off. The work and the dipole are unchecked. About a fifth of the library was added after this comparison: most of its magnets, ordered alloys and semimetals, every crystal of over 24 atoms, and those with Pr, Nd or a noble gas.", "properties": {"valence offset": {"bar": "missed, with a mean error in a change of 0.92 eV, against a bar of 0.35 and 1.76 for predicting no change", "least_change_taken_as_resolved": "0.95 eV"}, "conduction offset": {"bar": "missed, with a mean error in a change of 0.70 eV, against a bar of 0.35 and 1.42 for predicting no change", "least_change_taken_as_resolved": "0.95 eV"}}}, "known_limit": "Our DFT code often warns that a k-mesh, which is shifted off Γ, lacks the crystal's symmetry. For 107 bulk crystals with that warning, the HSE06 gaps were within 0.1 eV of VASP's. Its effect on the slabs is untested.", "warnings": ["Nothing tests how far the two crystals would react in time, or whether this interface could be grown. Other faces, endings or oxygen contents can give very different values."], "substrate": {"formula": "BeSe", "space_group": "F-43m", "lattice_lengths_A": [5.156, 5.156, 5.156], "face": "(110)", "cells_in_the_ending": 1, "outer_planes_before_relaxing": "BeSe, BeSe at 1.8 Å", "on_the_relaxed_bare_face": "each element's outermost atom lies at a depth of 0.0 Å for Se and 0.5 Å for Be", "hse06_gap_eV": 3.34, "r2scan_rvv10_gap_without_spin_orbit_coupling_eV": 3.06, "spin_orbit_coupling_included": true, "bare_ionisation_energy_eV": 6.39, "bare_electron_affinity_eV": 3.06}, "film": {"formula": "InSe", "space_group": "P6_3/mmc", "lattice_lengths_A": [4.026, 4.026, 16.911], "face": "(0001)", "cells_in_the_ending": 1, "outer_planes_before_relaxing": "Se, In at 1.3 Å", "on_the_relaxed_bare_face": "each element's outermost atom lies at a depth of 0.0 Å for Se and 1.2 Å for In", "note": "The lattice lengths are the unstrained crystal's, and the bare levels the strained film's.", "hse06_gap_eV": 1.12, "r2scan_rvv10_gap_without_spin_orbit_coupling_eV": 0.81, "spin_orbit_coupling_included": true, "bare_ionisation_energy_eV": 5.73, "bare_electron_affinity_eV": 4.61}, "fit": "5 cells of InSe(0001) on 4 of BeSe(110), with [1-100] along [1-10], in 75.2 Å² and 140 atoms; the film is strained by +4.6% and +2.5% in the plane and −2.4% along its normal", "values": {"valence_offset_eV": 0.67, "conduction_offset_eV": -1.55, "work_of_separation_J_per_m2": 0.22, "shortest_distance_across_A": 3.65, "interface_dipole_eV": 0.01, "alignment": "straddling (type I), with the lower conduction edge in InSe and the higher valence edge in InSe"}, "standard_errors": {}, "definitions": {"valence_offset_eV": "The film's valence edge less the substrate's.", "conduction_offset_eV": "The film's conduction edge less the substrate's.", "work_of_separation_J_per_m2": "The energy to part the interface into two relaxed slabs, with the film still strained.", "shortest_distance_across_A": "The shortest distance between an atom of the substrate and one of the film.", "interface_dipole_eV": "How far joining raises the film's levels against the substrate's, from where a common vacuum level puts them."}, "search": ["the learned potential PET-MAD, with D3's dispersion, relaxed 32 placings, and has a work of separation of 0.22 J/m² for this one", "BeSe ends, before relaxing and in one cell of its face, in BeSe, BeSe at 1.8 Å", "InSe ends, before relaxing and in one cell of its face, in Se, In at 1.3 Å"], "other_endings": [], "bonding": "shortest distance across 3.65 Å (Se–Se, the film's atom first); contacts within 1.17 times their covalent radii and 0.7 Å of both atoms' shortest: none", "structure": {"cell_A": [[-7.291, 0.0, 0.0], [-3.645, -10.311, 0.0], [0.0, 0.0, 56.0]], "symbols": "Be Se Be Se Be Se Be Se Be Se Be Se Be Se Be Se Be Se Be Se Be Se Be Se Be Se Be Se Be Se Be Se Be Se Be Se Be Se Be Se Be Se Be Se Be Se Be Se Be Se Be Se Be Se Be Se Be Se Be Se Be Se Be Se Be Se Be Se Be Se Be Se Be Se Be Se Be Se Be Se Se In In Se Se In In Se Se In In Se Se In In Se Se In In Se Se In In Se Se In In Se Se In In Se Se In In Se Se In In Se Se In In Se Se In In Se Se In In Se Se In In Se Se In In Se", "substrate_atoms": 80, "positions_from_the_learned_potential_A": [[-5.47, -2.95, 7.85], [-7.29, -3.95, 7.3], [-7.29, -5.14, 9.18], [-5.47, -1.28, 9.24], [-5.47, -2.58, 11.07], [-7.29, -3.88, 11.05], [-7.29, -5.16, 12.87], [-5.47, -1.29, 12.87], [-5.47, -2.58, 14.7], [-7.29, -3.87, 14.7], [-7.29, -5.16, 16.52], [-5.47, -1.29, 16.52], [-5.47, -2.58, 18.34], [-7.29, -3.87, 18.34], [-7.29, -5.16, 20.14], [-5.47, -1.3, 20.16], [-5.47, -2.57, 22.02], [-7.29, -3.86, 21.97], [-7.29, -5.52, 23.36], [-5.46, -1.37, 23.9], [-1.82, -2.95, 7.85], [-3.64, -3.95, 7.3], [-3.64, -5.14, 9.18], [-1.82, -1.28, 9.24], [-1.82, -2.58, 11.07], [-3.64, -3.88, 11.05], [-3.65, -5.16, 12.87], [-1.82, -1.29, 12.87], [-1.82, -2.58, 14.7], [-3.65, -3.87, 14.7], [-3.65, -5.16, 16.52], [-1.82, -1.29, 16.52], [-1.82, -2.58, 18.34], [-3.65, -3.87, 18.34], [-3.65, -5.16, 20.14], [-1.82, -1.3, 20.16], [-1.83, -2.56, 22.03], [-3.65, -3.86, 21.97], [-3.65, -5.51, 23.36], [-1.82, -1.37, 23.9], [-5.47, -8.1, 7.85], [-7.29, -9.1, 7.3], [-7.29, -10.3, 9.18], [-5.47, -6.44, 9.24], [-5.47, -7.74, 11.07], [-7.29, -9.03, 11.05], [-3.65, 0.0, 12.87], [-5.47, -6.44, 12.87], [-5.47, -7.73, 14.7], [-7.29, -9.02, 14.7], [-7.29, -10.31, 16.52], [-5.47, -6.44, 16.52], [-5.47, -7.73, 18.34], [-7.29, -9.02, 18.34], [-3.64, -0.0, 20.14], [-5.47, -6.45, 20.16], [-5.46, -7.72, 22.03], [-7.29, -9.01, 21.97], [-3.64, -0.35, 23.37], [-5.47, -6.52, 23.9], [-9.11, -8.1, 7.85], [-3.64, -9.1, 7.3], [-3.64, -10.3, 9.18], [-9.11, -6.44, 9.24], [-9.11, -7.74, 11.07], [-3.64, -9.03, 11.05], [-7.29, 0.0, 12.87], [-9.11, -6.44, 12.87], [-9.11, -7.73, 14.7], [-3.65, -9.02, 14.7], [-3.65, -10.31, 16.52], [-9.11, -6.44, 16.52], [-9.11, -7.73, 18.34], [-3.65, -9.02, 18.34], [-7.29, -0.0, 20.14], [-9.11, -6.45, 20.16], [-9.12, -7.72, 22.02], [-3.64, -9.02, 21.97], [-7.29, -0.37, 23.36], [-9.11, -6.52, 23.89], [-7.27, -1.57, 48.7], [-6.04, -3.63, 47.5], [-6.05, -3.63, 44.71], [-7.28, -1.57, 43.52], [-6.03, -3.63, 40.44], [-7.27, -1.56, 39.25], [-7.26, -1.57, 36.45], [-6.03, -3.63, 35.26], [-7.28, -1.57, 32.18], [-6.04, -3.64, 31.0], [-6.0, -3.63, 28.21], [-7.26, -1.57, 27.07], [-3.63, -3.63, 48.7], [-2.4, -5.7, 47.5], [-2.4, -5.69, 44.71], [-3.63, -3.63, 43.52], [-2.39, -5.69, 40.44], [-3.62, -3.63, 39.25], [-3.62, -3.63, 36.45], [-2.39, -5.69, 35.26], [-3.63, -3.63, 32.18], [-2.41, -5.7, 30.99], [-2.41, -5.69, 28.18], [-3.62, -3.64, 26.96], [-3.63, -7.76, 48.7], [-9.69, -9.82, 47.5], [-9.69, -9.82, 44.71], [-3.63, -7.76, 43.52], [-9.68, -9.81, 40.44], [-3.62, -7.75, 39.25], [-3.62, -7.75, 36.45], [-9.68, -9.82, 35.26], [-3.63, -7.76, 32.18], [-9.69, -9.82, 31.0], [-9.67, -9.81, 28.21], [-3.62, -7.78, 27.01], [-7.27, -5.69, 48.7], [-6.04, -7.76, 47.5], [-6.05, -7.76, 44.71], [-7.28, -5.69, 43.52], [-6.03, -7.75, 40.44], [-7.27, -5.69, 39.25], [-7.26, -5.69, 36.45], [-6.03, -7.75, 35.26], [-7.28, -5.7, 32.18], [-6.05, -7.76, 30.99], [-6.03, -7.77, 28.18], [-7.27, -5.67, 27.06], [-7.27, -9.82, 48.7], [-2.4, -1.57, 47.5], [-2.4, -1.57, 44.71], [-7.28, -9.82, 43.52], [-2.39, -1.56, 40.44], [-7.27, -9.81, 39.25], [-7.26, -9.82, 36.45], [-2.39, -1.57, 35.26], [-7.28, -9.82, 32.18], [-2.41, -1.57, 30.98], [-2.41, -1.58, 28.17], [-7.27, -9.81, 26.98]], "relaxed_positions_A": [[-5.47, -2.95, 7.85], [-7.29, -3.95, 7.3], [-7.29, -5.14, 9.18], [-5.47, -1.28, 9.24], [-5.47, -2.58, 11.07], [-7.29, -3.88, 11.05], [-7.29, -5.16, 12.87], [-5.47, -1.29, 12.87], [-5.47, -2.58, 14.7], [-7.29, -3.87, 14.7], [-7.29, -5.16, 16.52], [-5.47, -1.29, 16.52], [-5.47, -2.58, 18.34], [-7.29, -3.87, 18.34], [-7.29, -5.16, 20.15], [-5.47, -1.3, 20.17], [-5.46, -2.57, 22.04], [-7.29, -3.86, 21.98], [-7.29, -5.5, 23.4], [-5.46, -1.37, 23.91], [-1.82, -2.95, 7.85], [-3.64, -3.95, 7.3], [-3.64, -5.14, 9.18], [-1.82, -1.28, 9.24], [-1.82, -2.58, 11.07], [-3.64, -3.88, 11.05], [-3.65, -5.16, 12.87], [-1.82, -1.29, 12.87], [-1.82, -2.58, 14.7], [-3.65, -3.87, 14.7], [-3.65, -5.16, 16.52], [-1.82, -1.29, 16.52], [-1.82, -2.58, 18.34], [-3.65, -3.87, 18.34], [-3.64, -5.16, 20.14], [-1.82, -1.3, 20.17], [-1.82, -2.57, 22.04], [-3.64, -3.86, 21.98], [-3.64, -5.49, 23.4], [-1.82, -1.37, 23.9], [-5.47, -8.1, 7.85], [-7.29, -9.1, 7.3], [-7.29, -10.3, 9.18], [-5.47, -6.44, 9.24], [-5.47, -7.74, 11.07], [-7.29, -9.03, 11.05], [-3.65, 0.0, 12.87], [-5.47, -6.44, 12.87], [-5.47, -7.73, 14.7], [-7.29, -9.02, 14.7], [-7.29, -10.31, 16.52], [-5.47, -6.44, 16.52], [-5.47, -7.73, 18.34], [-7.29, -9.02, 18.34], [-3.64, -0.0, 20.15], [-5.47, -6.46, 20.17], [-5.46, -7.72, 22.04], [-7.29, -9.01, 21.98], [-3.64, -0.33, 23.41], [-5.46, -6.52, 23.91], [-9.11, -8.1, 7.85], [-3.64, -9.1, 7.3], [-3.64, -10.3, 9.18], [-9.11, -6.44, 9.24], [-9.11, -7.74, 11.07], [-3.64, -9.03, 11.05], [-7.29, 0.0, 12.87], [-9.11, -6.44, 12.87], [-9.11, -7.73, 14.7], [-3.65, -9.02, 14.7], [-3.65, -10.31, 16.52], [-9.11, -6.44, 16.52], [-9.11, -7.73, 18.34], [-3.65, -9.02, 18.34], [-7.29, -0.01, 20.14], [-9.11, -6.46, 20.17], [-9.12, -7.73, 22.04], [-3.64, -9.02, 21.98], [-7.29, -0.35, 23.39], [-9.11, -6.52, 23.91], [-7.27, -1.57, 48.69], [-6.04, -3.63, 47.5], [-6.04, -3.63, 44.7], [-7.27, -1.57, 43.51], [-6.03, -3.63, 40.43], [-7.26, -1.56, 39.24], [-7.26, -1.57, 36.44], [-6.03, -3.63, 35.26], [-7.28, -1.57, 32.17], [-6.04, -3.63, 31.0], [-6.01, -3.63, 28.22], [-7.27, -1.57, 27.08], [-3.63, -3.63, 48.69], [-2.4, -5.7, 47.5], [-2.4, -5.69, 44.7], [-3.63, -3.63, 43.51], [-2.39, -5.69, 40.43], [-3.62, -3.63, 39.24], [-3.62, -3.63, 36.44], [-2.39, -5.69, 35.26], [-3.63, -3.63, 32.17], [-2.4, -5.7, 30.98], [-2.41, -5.7, 28.19], [-3.63, -3.65, 26.96], [-3.63, -7.76, 48.69], [-9.69, -9.82, 47.5], [-9.69, -9.82, 44.7], [-3.63, -7.76, 43.51], [-9.68, -9.81, 40.43], [-3.62, -7.75, 39.24], [-3.62, -7.75, 36.44], [-9.68, -9.82, 35.26], [-3.63, -7.76, 32.17], [-9.68, -9.82, 31.0], [-9.67, -9.81, 28.21], [-3.62, -7.78, 27.01], [-7.27, -5.69, 48.69], [-6.04, -7.76, 47.5], [-6.04, -7.76, 44.7], [-7.27, -5.69, 43.51], [-6.03, -7.75, 40.43], [-7.26, -5.69, 39.24], [-7.26, -5.69, 36.44], [-6.03, -7.75, 35.26], [-7.28, -5.7, 32.17], [-6.05, -7.76, 30.98], [-6.04, -7.76, 28.18], [-7.27, -5.67, 27.05], [-7.27, -9.82, 48.69], [-2.4, -1.57, 47.5], [-2.4, -1.57, 44.7], [-7.27, -9.82, 43.51], [-2.39, -1.56, 40.43], [-7.26, -9.81, 39.24], [-7.26, -9.82, 36.44], [-2.39, -1.57, 35.26], [-7.28, -9.82, 32.17], [-2.41, -1.57, 30.98], [-2.42, -1.58, 28.17], [-7.28, -9.81, 26.97]], "largest_force_eV_per_A": 0.015}, "run_times": ["structure search with the learned potential PET-MAD and D3 (140 atoms): 235 s on 16 vCPUs (AMD EPYC).", "r²SCAN+rVV10 potentials and edges of a bulk crystal in our DFT code, 2 runs (2 to 8 atoms): 5 to 8 s each on 16 vCPUs (Intel Xeon).", "HSE06 band edges of a bulk crystal in our DFT code, 2 runs (2 to 8 atoms): 9 to 14 s each on 16 vCPUs (AMD EPYC, Intel Xeon).", "r²SCAN+rVV10 relaxation of a slab in our DFT code, 3 runs (60 to 140 atoms): 46 to 148 s each on 16 vCPUs (AMD EPYC, Intel Xeon).", "r²SCAN+rVV10 single point of a slab in our DFT code, 3 runs (60 to 140 atoms): 38 to 125 s each on 16 vCPUs (AMD EPYC)."]}